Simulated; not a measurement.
{"formula": "BiSb5", "space_group": "Cc", "property": "relaxed structure and formation energy", "method": {"name": "r²SCAN+rVV10", "program": "our DFT code"}, "notes": ["A learned potential took the relaxation's first steps, and DFT finished it. No distortion of lower symmetry was looked for, except any that an order of spins or orbitals brings, so the crystal may be unstable against one.", "The values with spin–orbit coupling rest on a further run, with no atom moved. All the others leave it out. In our tests on six compounds, our DFT code and VASP differed by 0.01 eV per atom on average in the coupling's effect on the formation energy.", "The hull is built from a list of measured and predicted phases of these elements, in the same method. Most of those were relaxed by a learned potential and then loosely by DFT, which in a few left the potential's cell as it was.", "Without spin–orbit coupling, which lowers free atoms of Tl, Pb, Bi and Po, the cohesive energy is too high.", "A label such as Sb1 counts that element's sites, in the structure's order.", "The formation energy is relative to rhombohedral Bi and rhombohedral Sb.", "Our list of phases has no other structure of this formula, so none was compared."], "structure": {"cell": {"a": 7.557, "b": 13.08, "c": 8.08, "beta": 108.14}, "sites": [["Bi", "4a", 0, 0.0821, 0], ["Sb", "4a", 0.0011, 0.2491, 0.5051], ["Sb", "4a", 0.0023, 0.4166, 0.0048], ["Sb", "4a", 0.2261, 0.4161, 0.701], ["Sb", "4a", 0.2363, 0.2527, 0.2012], ["Sb", "4a", 0.2395, 0.087, 0.703]], "relaxed_in": "r²SCAN+rVV10", "before_relaxation": {"source": "a guess, made by putting other elements into another crystal's structure, and relaxing or resizing it with learned potentials", "space_group": "Cc", "cell": {"a": 7.541, "b": 13.058, "c": 8.301, "beta": 107.59}, "sites": [["Bi", "4a", 0, 0.0824, 0], ["Sb", "4a", 0.0013, 0.2503, 0.5048], ["Sb", "4a", 0.0024, 0.4163, 0.0047], ["Sb", "4a", 0.2254, 0.4167, 0.6958], ["Sb", "4a", 0.2343, 0.2522, 0.1956], ["Sb", "4a", 0.2361, 0.0872, 0.6966]]}}, "values": {"formation_energy_eV_per_atom": 0.0, "energy_above_hull_meV_per_atom": null, "cohesive_energy_eV_per_atom": 2.75, "band_gap_eV": 0.0, "states_at_fermi_level_per_eV_per_atom": null, "unenhanced_sommerfeld_coefficient_mJ_per_K2_per_mol_of_atoms": null, "density_g_per_cm3": 7.16, "volume_Å3_per_atom": 31.63, "magnetic_order": "none", "formation_energy_with_spin_orbit_eV_per_atom": 0.01, "band_gap_with_spin_orbit_eV": 0.0, "states_at_fermi_level_with_spin_orbit_per_eV_per_atom": null, "dimensions_of_bonding": 3, "is_polar": true, "nearest_neighbours_Å": {"Sb–Sb": 2.91, "Bi–Sb": 3.0}, "neighbours": {"Bi": "6 Sb (3 at 3.00 and 3 at 3.39 to 3.43 Å) [octahedron, uneven bonds, angles 79 to 96°]", "Sb1": "6 Sb (3 at 2.91 to 2.92 and 3 at 3.39 to 3.45 Å) [octahedron, uneven bonds, angles 78 to 96°]", "Sb2": "6 Sb (3 at 2.91 to 2.92 and 3 at 3.39 to 3.45 Å) [octahedron, uneven bonds, angles 78 to 96°]", "Sb3": "4 Sb (2 at 2.91, 1 at 3.39 and 1 at 3.44 Å) and 2 Bi at 3.00 and 3.42 Å", "Sb4": "4 Sb (1 at 2.91, 1 at 2.92 and 2 at 3.45 Å) and 2 Bi at 3.00 and 3.39 Å", "Sb5": "4 Sb (2 at 2.91 to 2.92 and 2 at 3.39 to 3.44 Å) and 2 Bi at 3.00 and 3.43 Å"}, "lowest_mixture_of_other_formulas": null, "energy_above_that_mixture_meV_per_atom": null}, "notes_on_the_results": {"notes": ["The relaxed crystal is itself among the listed phases, one built by analogy with a form of Sc₃BiSb₂.", "No moments survive from a start with parallel spins.", "It has no gap, as the valence and conduction bands overlap, by at least 0.26 eV.", "With spin–orbit coupling it has no gap, as the valence and conduction bands overlap by at least 0.22 eV. Without it there is none, as they overlap by at least 0.26 eV. The two overlaps come from different k-points, so a change in them needn't all be the coupling's.", "No value is given for the states at the Fermi level or the Sommerfeld coefficient, since the k-mesh may be too coarse for them."], "on_the_method": {"known_error": "On compounds with a large volume per atom in our tests, it missed measured formation enthalpies by 0.06 eV per atom and volumes by 1.7% on average. Its competing phases and elements may have used any of our builds. Put on one zero, their energies agreed within 0.13 meV per atom in nine of ten, but about one magnetic run in fifty ended in another state."}}, "run_times": {"relaxation_and_ground_state": ["The learned potential PET-MAD, first guess at the structure, which DFT may not use (12 atoms): 11 s on 4 vCPUs (AMD EPYC).", "Our DFT code, r²SCAN+rVV10 single point (12 atoms, 3×3×3 k-mesh, spin-polarised): 29 s on 4 vCPUs (AMD EPYC).", "Our DFT code, r²SCAN+rVV10 single point, 2 runs (12 atoms, 100 k-points, light settings): 10 s and 16 s (spin-polarised) on 16 vCPUs (AMD EPYC).", "Our DFT code, r²SCAN+rVV10 relaxation, 3 runs (12 atoms): from 22 s (48 k-points, 9 steps) to 40 s (240 k-points, 5 steps) on 16 vCPUs (AMD EPYC), summing to 98 s.", "Our DFT code, r²SCAN+rVV10 single point with band energies, 3 runs (12 atoms, 135 k-points): from 22 s (bands at 45 k-points) to 36 s (bands at 75 k-points) on 16 vCPUs (AMD EPYC), summing to 94 s.", "Our DFT code, r²SCAN+rVV10 single point with density of states (12 atoms, 63 k-points, 504-point k-mesh for the density of states): 25 s on 16 vCPUs (AMD EPYC).", "Our DFT code, r²SCAN+rVV10+SOC single point with density of states (12 atoms, 63 k-points, 504-point k-mesh for the density of states): 7.0 min on 16 vCPUs (AMD EPYC).", "Our DFT code, r²SCAN+rVV10+SOC single point with band energies (12 atoms, 63 k-points, bands at 11 k-points): 38 s on 16 vCPUs (AMD EPYC).", "Together these used 3.2 vCPU-hours."]}}